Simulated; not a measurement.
{"material": "Cm ScAl₃N₄(010) [wurtzite (11-20)] on F-43m CdS(110)", "family": "junctions of semiconductors and insulators", "design": {"substrate": "CdS F-43m", "film": "ScAl3N4", "fit": 1}, "method": "One abrupt interface between two stoichiometric slabs in vacuum, at 0 K, with the film strained to the substrate. Indices are on the axes of each space group's standard setting. Each crystal was relaxed beforehand in r²SCAN+rVV10 in VASP. The learned potential PET-MAD ranked its faces and endings, and with D3 chose the arrangement, and but for magnetic metals and some other magnets set the film's thinning and inner displacements and each slab's far face, which DFT holds as they are. r²SCAN+rVV10 in our DFT code (PAW, 480 eV, dipole correction) relaxed up to 6 Å on each side of the interface, and the same atoms of each slab alone, for up to three pairs of endings. The values are those of the pair with the highest work of separation less the cost of its two cuts, which is the potential's less what the bare slabs gain in DFT. Band edges are those of the unstrained bulk crystals in HSE06, plus any spin–orbit shift from r²SCAN in VASP, lined up by the atoms' potentials in each slab's middle, and followed to the interface along any field there.", "check_against_measurements": {"summary": "The valence offsets were compared with published measurements on 103 pairs, whatever face was measured, and the conduction offsets on 40, many of them derived from measured gaps. They were 0.91 and 0.93 eV off (root mean square). Half of the valence offsets were within 0.38 eV, but 19 missed by over 1 eV, and the worst by 3.9 eV. Sorted afterwards, those with a face that is said to be made neutral by a partly filled plane, or with a warning of a field, did no better than predicting no change, and those with a gap of over 6 eV were about 1.2 eV off. The work and the dipole are unchecked. About a fifth of the library was added after this comparison: most of its magnets, ordered alloys and semimetals, every crystal of over 24 atoms, and those with Pr, Nd or a noble gas.", "properties": {"valence offset": {"bar": "missed, with a mean error in a change of 0.92 eV, against a bar of 0.35 and 1.76 for predicting no change", "least_change_taken_as_resolved": "0.95 eV"}, "conduction offset": {"bar": "missed, with a mean error in a change of 0.70 eV, against a bar of 0.35 and 1.42 for predicting no change", "least_change_taken_as_resolved": "0.95 eV"}}}, "known_limit": "Our DFT code often warns that a k-mesh, which is shifted off Γ, lacks the crystal's symmetry. For 107 bulk crystals with that warning, the HSE06 gaps were within 0.1 eV of VASP's. Its effect on the slabs is untested.", "warnings": ["ScAl₃N₄ is a small ordered cell, which stands for a crystal whose mixed atoms are usually disordered. Its gap and band edges may differ from a random one's by a few tenths of an eV.", "Nothing tests how far the two crystals would react in time, or whether this interface could be grown. Other faces, endings or oxygen contents can give very different values."], "caution": "Some of these results are doubtful; see the notes after them.", "substrate": {"formula": "CdS", "space_group": "F-43m", "lattice_lengths_A": [5.862, 5.862, 5.862], "face": "(110)", "cells_in_the_ending": 1, "outer_planes_before_relaxing": "CdS, CdS at 2.1 Å", "on_the_relaxed_bare_face": "each element's outermost atom lies at a depth of 0.0 Å for S and 0.7 Å for Cd", "hse06_gap_eV": 2.11, "r2scan_rvv10_gap_without_spin_orbit_coupling_eV": 1.5, "spin_orbit_coupling_included": true, "bare_ionisation_energy_eV": 6.69, "bare_electron_affinity_eV": 4.58}, "film": {"formula": "ScAl3N4", "space_group": "Cm", "lattice_lengths_A": [11.554, 3.202, 5.592], "face": "(010)", "cells_in_the_ending": 1, "outer_planes_before_relaxing": "ScAl₃N₄, ScAl₃N₄ at 1.6 Å", "on_the_relaxed_bare_face": "each element's outermost atom lies at a depth of 0.0 Å for Sc, 0.1 Å for N and 0.5 Å for Al", "note": "The lattice lengths are the unstrained crystal's, and the bare levels the strained film's.", "hse06_gap_eV": 5.04, "r2scan_rvv10_gap_without_spin_orbit_coupling_eV": 4.23, "spin_orbit_coupling_included": false, "bare_ionisation_energy_eV": 6.12, "bare_electron_affinity_eV": 1.08}, "fit": "2 cells of ScAl₃N₄(010) on 5 of CdS(110), with [001] along [001], in 121.5 Å² and 302 atoms; the film is strained by +4.8% and +2.5% in the plane and −2.1% along its normal", "values": {"valence_offset_eV": -0.42, "conduction_offset_eV": 2.51, "work_of_separation_J_per_m2": 0.99, "shortest_distance_across_A": 2.23, "interface_dipole_eV": -0.99, "alignment": "straddling (type I), with the lower conduction edge in CdS and the higher valence edge in CdS"}, "standard_errors": {}, "definitions": {"valence_offset_eV": "The film's valence edge less the substrate's.", "conduction_offset_eV": "The film's conduction edge less the substrate's.", "work_of_separation_J_per_m2": "The energy to part the interface into two relaxed slabs, with the film still strained.", "shortest_distance_across_A": "The shortest distance between an atom of the substrate and one of the film.", "interface_dipole_eV": "How far joining raises the film's levels against the substrate's, from where a common vacuum level puts them."}, "search": ["the learned potential PET-MAD, with D3's dispersion, relaxed 32 placings, and has a work of separation of 1.03 J/m² for this one", "CdS ends, before relaxing and in one cell of its face, in CdS, CdS at 2.1 Å", "ScAl₃N₄ ends, before relaxing and in one cell of its face, in ScAl₃N₄, ScAl₃N₄ at 1.6 Å", "ScAl₃N₄'s indices are on its ordered cell's axes, and its (010) is the (11-20) face of its parent wurtzite"], "other_endings": [], "bonding": "shortest distance across 2.23 Å (N–Cd, the film's atom first); contacts within 1.17 times their covalent radii and 0.7 Å of both atoms' shortest: N–Cd 4.1 per nm² at 2.23–2.30 Å, Al–S 3.3 per nm² at 2.43–2.52 Å, Sc–S 1.6 per nm² at 2.52–3.17 Å, Al–Cd 2.5 per nm² at 2.87–2.91 Å", "structure": {"cell_A": [[0.0, 5.862, 0.0], [-20.725, 0.0, 0.0], [0.0, 0.0, 53.76]], "symbols": "Cd S Cd S Cd S Cd S Cd S Cd S Cd S Cd S Cd S Cd S Cd S Cd S Cd S Cd S Cd S Cd S Cd S Cd S Cd S Cd S Cd S Cd S Cd S Cd S Cd S Cd S Cd S Cd S Cd S Cd S Cd S Cd S Cd S Cd S Cd S Cd S Cd S Cd S Cd S Cd S Cd S Cd S Cd S Cd S Cd S Cd S Cd S Cd S Cd S Cd S Cd S Cd S Cd S Cd S Cd S Sc Al Al Al N N N N Sc Al Al Al N N N N Sc Al Al Al N N N N Sc Al Al Al N N N N Sc Al Al Al N N N N Sc Al Al Al N N N N Sc Al Al Al N N N N Sc Al Al Al N N N N Sc Al Al Al N N N N Sc Al Al Al N N N N Sc Al Al Al N N N N Sc Al Al Al N N N N Sc Al Al Al N N N N Sc Al Al Al N N N N Sc Al Al Al N N N N Sc Al Al Al N N N N Sc Al Al Al N N N N Sc Al Al Al N N N N Sc Al Al Al N N N N Sc Al Al Al N N N N Sc Al Al Al N N N N Sc Al Al Al N N N N Sc Al Al Al N N N N Sc Al Al Al N N N N", "substrate_atoms": 110, "positions_from_the_learned_potential_A": [[-16.57, 0.44, 7.58], [-14.5, 1.59, 6.93], [-14.5, 2.96, 9.03], [-16.57, 4.42, 9.19], [-16.58, 0.05, 11.26], [-14.5, 1.51, 11.17], [-14.51, 2.93, 13.27], [-16.58, 4.4, 13.27], [-16.58, 0.0, 15.34], [-14.51, 1.47, 15.34], [-14.51, 2.93, 17.42], [-16.58, 4.4, 17.42], [-16.58, 0.0, 19.49], [-14.51, 1.47, 19.49], [-14.51, 2.93, 21.56], [-16.58, 4.4, 21.56], [-16.55, 0.01, 23.61], [-14.51, 1.49, 23.62], [-14.52, 3.28, 25.35], [-16.56, 4.76, 25.97], [-16.6, 2.6, 27.76], [-14.24, 2.17, 27.65], [-12.43, 0.44, 7.58], [-10.36, 1.59, 6.93], [-10.36, 2.96, 9.03], [-12.43, 4.42, 9.19], [-12.43, 0.05, 11.26], [-10.36, 1.51, 11.17], [-10.36, 2.93, 13.27], [-12.44, 4.4, 13.27], [-12.44, 0.0, 15.34], [-10.36, 1.47, 15.34], [-10.36, 2.93, 17.42], [-12.44, 4.4, 17.42], [-12.44, 0.0, 19.49], [-10.36, 1.47, 19.49], [-10.36, 2.93, 21.56], [-12.44, 4.4, 21.56], [-12.34, 0.13, 23.49], [-10.29, 1.51, 23.67], [-10.63, 2.81, 25.86], [-12.42, 4.57, 25.57], [-13.07, 5.7, 27.7], [-10.78, 1.22, 27.86], [-8.28, 0.44, 7.58], [-6.21, 1.59, 6.93], [-6.21, 2.96, 9.03], [-8.28, 4.42, 9.19], [-8.29, 0.05, 11.26], [-6.21, 1.51, 11.17], [-6.22, 2.93, 13.27], [-8.29, 4.4, 13.27], [-8.29, 0.0, 15.34], [-6.22, 1.47, 15.34], [-6.22, 2.93, 17.42], [-8.29, 4.4, 17.42], [-8.29, 0.0, 19.49], [-6.22, 1.47, 19.49], [-6.22, 2.93, 21.56], [-8.29, 4.4, 21.56], [-8.26, 5.79, 23.69], [-6.2, 1.4, 23.59], [-6.22, 2.9, 25.71], [-8.44, 4.13, 25.65], [-8.64, 5.83, 27.48], [-6.26, 0.9, 27.22], [-4.14, 0.44, 7.58], [-2.06, 1.59, 6.93], [-2.07, 2.96, 9.03], [-4.14, 4.42, 9.19], [-4.14, 0.05, 11.26], [-2.07, 1.51, 11.17], [-2.07, 2.93, 13.27], [-4.15, 4.4, 13.27], [-4.15, 0.0, 15.34], [-2.07, 1.47, 15.34], [-2.07, 2.93, 17.42], [-4.15, 4.4, 17.42], [-4.15, 0.0, 19.49], [-2.07, 1.47, 19.49], [-2.07, 2.93, 21.56], [-4.15, 4.4, 21.56], [-4.11, 5.8, 23.69], [-2.14, 1.58, 23.74], [-1.78, 2.83, 26.08], [-3.98, 4.11, 25.67], [-3.77, 5.82, 27.47], [-1.53, 0.94, 27.74], [-20.72, 0.44, 7.58], [-18.65, 1.59, 6.93], [-18.65, 2.96, 9.03], [-20.72, 4.42, 9.19], [-20.72, 0.05, 11.26], [-18.65, 1.51, 11.17], [-18.65, 2.93, 13.27], [0.0, 4.4, 13.27], [0.0, 0.0, 15.34], [-18.65, 1.47, 15.34], [-18.65, 2.93, 17.42], [0.0, 4.4, 17.42], [0.0, 0.0, 19.49], [-18.65, 1.47, 19.49], [-18.65, 2.93, 21.56], [0.0, 4.4, 21.56], [-0.16, 0.16, 23.47], [-18.63, 1.42, 23.58], [-18.51, 3.22, 25.26], [-20.65, 4.45, 25.43], [-19.84, 5.73, 27.36], [-18.99, 2.22, 27.62], [-11.18, 2.44, 46.83], [-13.55, 0.67, 46.25], [-16.19, 2.16, 46.36], [-8.45, 0.74, 46.32], [-11.78, 0.55, 46.51], [-14.37, 2.29, 46.45], [-6.69, 0.62, 46.71], [-9.24, 2.36, 46.44], [-6.0, 5.3, 45.22], [-8.52, 3.38, 45.07], [-11.11, 5.35, 45.11], [-13.7, 3.43, 45.08], [-6.58, 3.27, 45.08], [-9.1, 5.31, 45.07], [-11.81, 3.57, 45.21], [-14.25, 5.31, 45.04], [-11.14, 2.4, 43.59], [-13.63, 0.42, 43.45], [-16.28, 2.35, 43.49], [-8.52, 0.48, 43.46], [-11.7, 0.35, 43.49], [-14.26, 2.36, 43.49], [-6.61, 0.57, 43.56], [-9.03, 2.39, 43.47], [-5.95, 5.31, 41.95], [-8.44, 3.34, 41.95], [-11.09, 5.27, 41.95], [-13.69, 3.39, 41.95], [-6.5, 3.27, 41.95], [-9.08, 5.28, 41.95], [-11.8, 3.51, 41.95], [-14.2, 5.3, 41.95], [-11.13, 2.38, 40.38], [-13.62, 0.4, 40.38], [-16.27, 2.34, 40.38], [-8.51, 0.46, 40.38], [-11.68, 0.34, 40.38], [-14.26, 2.35, 40.38], [-6.62, 0.57, 40.38], [-9.01, 2.37, 40.38], [-5.95, 5.31, 38.81], [-8.44, 3.34, 38.81], [-11.09, 5.27, 38.81], [-13.69, 3.39, 38.81], [-6.5, 3.27, 38.81], [-9.08, 5.28, 38.81], [-11.8, 3.51, 38.81], [-14.2, 5.3, 38.81], [-11.13, 2.38, 37.24], [-13.62, 0.4, 37.24], [-16.27, 2.34, 37.24], [-8.51, 0.46, 37.24], [-11.68, 0.34, 37.24], [-14.26, 2.35, 37.24], [-6.62, 0.57, 37.24], [-9.01, 2.37, 37.24], [-5.95, 5.31, 35.68], [-8.44, 3.34, 35.67], [-11.09, 5.27, 35.68], [-13.69, 3.39, 35.67], [-6.5, 3.27, 35.68], [-9.08, 5.28, 35.67], [-11.8, 3.51, 35.68], [-14.2, 5.3, 35.68], [-11.17, 2.38, 34.05], [-13.64, 0.42, 34.12], [-16.27, 2.35, 34.11], [-8.51, 0.47, 34.15], [-11.72, 0.34, 34.13], [-14.25, 2.37, 34.1], [-6.61, 0.58, 34.11], [-9.05, 2.37, 34.15], [-5.96, 5.33, 32.5], [-8.47, 3.37, 32.66], [-11.12, 5.31, 32.57], [-13.69, 3.43, 32.56], [-6.54, 3.3, 32.63], [-9.1, 5.31, 32.6], [-11.79, 3.54, 32.45], [-14.24, 5.34, 32.55], [-11.16, 2.48, 30.73], [-13.65, 0.46, 31.0], [-16.29, 2.46, 31.0], [-8.5, 0.53, 31.09], [-11.72, 0.45, 31.03], [-14.28, 2.39, 30.98], [-6.64, 0.69, 30.98], [-9.07, 2.39, 31.08], [-6.08, 5.46, 29.35], [-8.31, 3.56, 29.89], [-10.93, 5.34, 29.63], [-13.66, 3.54, 29.57], [-6.55, 3.52, 29.64], [-9.06, 5.22, 29.67], [-11.86, 3.81, 29.33], [-14.33, 5.28, 29.54], [-0.82, 2.44, 46.83], [-3.19, 0.67, 46.25], [-5.82, 2.16, 46.36], [-18.81, 0.74, 46.32], [-1.41, 0.55, 46.51], [-4.01, 2.29, 46.45], [-17.06, 0.62, 46.71], [-19.61, 2.36, 46.44], [-16.37, 5.3, 45.22], [-18.88, 3.38, 45.07], [-0.75, 5.35, 45.11], [-3.34, 3.43, 45.08], [-16.94, 3.27, 45.08], [-19.46, 5.31, 45.07], [-1.45, 3.57, 45.21], [-3.88, 5.31, 45.04], [-0.78, 2.4, 43.59], [-3.27, 0.42, 43.45], [-5.92, 2.35, 43.49], [-18.88, 0.48, 43.46], [-1.34, 0.35, 43.49], [-3.9, 2.36, 43.49], [-16.97, 0.57, 43.56], [-19.4, 2.39, 43.47], [-16.31, 5.31, 41.95], [-18.8, 3.34, 41.95], [-0.73, 5.27, 41.95], [-3.33, 3.39, 41.95], [-16.86, 3.27, 41.95], [-19.44, 5.28, 41.95], [-1.43, 3.51, 41.95], [-3.83, 5.3, 41.95], [-0.77, 2.38, 40.38], [-3.25, 0.4, 40.38], [-5.91, 2.34, 40.38], [-18.88, 0.46, 40.38], [-1.32, 0.34, 40.38], [-3.89, 2.35, 40.38], [-16.98, 0.57, 40.38], [-19.38, 2.37, 40.38], [-16.31, 5.31, 38.81], [-18.8, 3.34, 38.81], [-0.73, 5.27, 38.81], [-3.33, 3.39, 38.81], [-16.86, 3.27, 38.81], [-19.44, 5.28, 38.81], [-1.43, 3.51, 38.81], [-3.83, 5.3, 38.81], [-0.77, 2.38, 37.24], [-3.25, 0.4, 37.24], [-5.91, 2.34, 37.24], [-18.88, 0.46, 37.24], [-1.32, 0.34, 37.24], [-3.89, 2.35, 37.24], [-16.98, 0.57, 37.24], [-19.38, 2.37, 37.24], [-16.31, 5.31, 35.68], [-18.8, 3.34, 35.67], [-0.73, 5.27, 35.68], [-3.33, 3.39, 35.67], [-16.86, 3.27, 35.68], [-19.44, 5.28, 35.67], [-1.43, 3.51, 35.68], [-3.83, 5.3, 35.68], [-0.77, 2.39, 34.07], [-3.25, 0.42, 34.15], [-5.91, 2.35, 34.13], [-18.86, 0.46, 34.1], [-1.32, 0.35, 34.14], [-3.89, 2.36, 34.13], [-16.95, 0.57, 34.05], [-19.39, 2.38, 34.12], [-16.36, 5.34, 32.4], [-18.83, 3.36, 32.58], [-0.74, 5.32, 32.56], [-3.32, 3.44, 32.63], [-16.9, 3.29, 32.59], [-19.43, 5.32, 32.52], [-1.43, 3.54, 32.48], [-3.85, 5.34, 32.61], [-0.85, 2.46, 30.77], [-3.34, 0.52, 31.07], [-5.94, 2.44, 31.02], [-18.92, 0.53, 30.93], [-1.42, 0.44, 31.07], [-3.94, 2.42, 31.05], [-17.0, 0.71, 30.75], [-19.46, 2.4, 31.01], [-16.3, 5.49, 29.15], [-18.84, 3.53, 29.66], [-0.86, 5.32, 29.59], [-3.35, 3.7, 29.81], [-16.97, 3.66, 29.69], [-19.67, 5.22, 29.55], [-1.62, 3.7, 29.33], [-4.07, 5.36, 29.67]], "relaxed_positions_A": [[-16.57, 0.44, 7.58], [-14.5, 1.59, 6.93], [-14.5, 2.96, 9.03], [-16.57, 4.42, 9.19], [-16.58, 0.05, 11.26], [-14.5, 1.51, 11.17], [-14.51, 2.93, 13.27], [-16.58, 4.4, 13.27], [-16.58, 0.0, 15.34], [-14.51, 1.47, 15.34], [-14.51, 2.93, 17.42], [-16.58, 4.4, 17.42], [-16.58, 0.0, 19.49], [-14.51, 1.47, 19.49], [-14.51, 2.93, 21.56], [-16.58, 4.4, 21.56], [-16.55, -0.0, 23.63], [-14.52, 1.49, 23.61], [-14.52, 3.26, 25.37], [-16.57, 4.76, 25.98], [-16.6, 2.58, 27.81], [-14.25, 2.17, 27.66], [-12.43, 0.44, 7.58], [-10.36, 1.59, 6.93], [-10.36, 2.96, 9.03], [-12.43, 4.42, 9.19], [-12.43, 0.05, 11.26], [-10.36, 1.51, 11.17], [-10.36, 2.93, 13.27], [-12.44, 4.4, 13.27], [-12.44, 0.0, 15.34], [-10.36, 1.47, 15.34], [-10.36, 2.93, 17.42], [-12.44, 4.4, 17.42], [-12.44, 0.0, 19.49], [-10.36, 1.47, 19.49], [-10.36, 2.93, 21.56], [-12.44, 4.4, 21.56], [-12.34, 0.14, 23.5], [-10.29, 1.51, 23.66], [-10.62, 2.81, 25.86], [-12.43, 4.57, 25.55], [-13.06, 5.68, 27.71], [-10.79, 1.23, 27.84], [-8.28, 0.44, 7.58], [-6.21, 1.59, 6.93], [-6.21, 2.96, 9.03], [-8.28, 4.42, 9.19], [-8.29, 0.05, 11.26], [-6.21, 1.51, 11.17], [-6.22, 2.93, 13.27], [-8.29, 4.4, 13.27], [-8.29, 0.0, 15.34], [-6.22, 1.47, 15.34], [-6.22, 2.93, 17.42], [-8.29, 4.4, 17.42], [-8.29, 0.0, 19.49], [-6.22, 1.47, 19.49], [-6.22, 2.93, 21.56], [-8.29, 4.4, 21.56], [-8.26, 5.79, 23.7], [-6.2, 1.4, 23.58], [-6.22, 2.91, 25.7], [-8.44, 4.14, 25.65], [-8.64, 5.85, 27.49], [-6.26, 0.91, 27.21], [-4.14, 0.44, 7.58], [-2.06, 1.59, 6.93], [-2.07, 2.96, 9.03], [-4.14, 4.42, 9.19], [-4.14, 0.05, 11.26], [-2.07, 1.51, 11.17], [-2.07, 2.93, 13.27], [-4.15, 4.4, 13.27], [-4.15, 0.0, 15.34], [-2.07, 1.47, 15.34], [-2.07, 2.93, 17.42], [-4.15, 4.4, 17.42], [-4.15, 0.0, 19.49], [-2.07, 1.47, 19.49], [-2.07, 2.93, 21.56], [-4.15, 4.4, 21.56], [-4.1, 5.81, 23.7], [-2.14, 1.59, 23.74], [-1.79, 2.86, 26.11], [-3.98, 4.13, 25.67], [-3.77, 5.85, 27.5], [-1.5, 0.93, 27.71], [-20.72, 0.44, 7.58], [-18.65, 1.59, 6.93], [-18.65, 2.96, 9.03], [-20.72, 4.42, 9.19], [-20.72, 0.05, 11.26], [-18.65, 1.51, 11.17], [-18.65, 2.93, 13.27], [0.0, 4.4, 13.27], [0.0, 0.0, 15.34], [-18.65, 1.47, 15.34], [-18.65, 2.93, 17.42], [0.0, 4.4, 17.42], [0.0, 0.0, 19.49], [-18.65, 1.47, 19.49], [-18.65, 2.93, 21.56], [0.0, 4.4, 21.56], [-0.16, 0.16, 23.48], [-18.63, 1.41, 23.56], [-18.5, 3.19, 25.27], [-20.64, 4.44, 25.41], [-19.82, 5.7, 27.37], [-18.98, 2.21, 27.62], [-11.18, 2.43, 46.84], [-13.55, 0.66, 46.27], [-16.18, 2.15, 46.37], [-8.45, 0.73, 46.34], [-11.77, 0.54, 46.52], [-14.37, 2.28, 46.46], [-6.69, 0.61, 46.72], [-9.24, 2.35, 46.46], [-6.0, 5.29, 45.23], [-8.52, 3.37, 45.09], [-11.11, 5.34, 45.12], [-13.7, 3.42, 45.09], [-6.58, 3.26, 45.09], [-9.09, 5.3, 45.09], [-11.81, 3.56, 45.22], [-14.25, 5.3, 45.05], [-11.14, 2.39, 43.6], [-13.63, 0.41, 43.46], [-16.28, 2.34, 43.5], [-8.52, 0.47, 43.47], [-11.7, 0.34, 43.5], [-14.26, 2.35, 43.5], [-6.6, 0.56, 43.57], [-9.03, 2.38, 43.48], [-5.95, 5.29, 41.96], [-8.43, 3.32, 41.96], [-11.09, 5.26, 41.96], [-13.69, 3.38, 41.96], [-6.5, 3.25, 41.96], [-9.08, 5.26, 41.96], [-11.8, 3.49, 41.96], [-14.19, 5.29, 41.96], [-11.13, 2.36, 40.39], [-13.62, 0.39, 40.39], [-16.27, 2.33, 40.39], [-8.51, 0.45, 40.39], [-11.68, 0.32, 40.39], [-14.26, 2.33, 40.39], [-6.61, 0.56, 40.39], [-9.01, 2.36, 40.39], [-5.95, 5.29, 38.82], [-8.43, 3.32, 38.82], [-11.09, 5.26, 38.82], [-13.69, 3.38, 38.82], [-6.5, 3.25, 38.82], [-9.08, 5.26, 38.82], [-11.8, 3.49, 38.82], [-14.19, 5.29, 38.82], [-11.13, 2.36, 37.26], [-13.62, 0.39, 37.26], [-16.27, 2.33, 37.26], [-8.51, 0.45, 37.25], [-11.68, 0.32, 37.26], [-14.26, 2.33, 37.25], [-6.61, 0.56, 37.26], [-9.01, 2.36, 37.26], [-5.95, 5.29, 35.69], [-8.43, 3.32, 35.69], [-11.09, 5.26, 35.69], [-13.69, 3.38, 35.69], [-6.5, 3.25, 35.69], [-9.08, 5.26, 35.69], [-11.8, 3.49, 35.69], [-14.19, 5.29, 35.69], [-11.17, 2.38, 34.06], [-13.65, 0.4, 34.13], [-16.26, 2.34, 34.12], [-8.51, 0.46, 34.16], [-11.72, 0.33, 34.14], [-14.25, 2.35, 34.11], [-6.6, 0.57, 34.11], [-9.06, 2.36, 34.16], [-5.97, 5.32, 32.5], [-8.47, 3.35, 32.67], [-11.11, 5.31, 32.58], [-13.69, 3.42, 32.56], [-6.54, 3.29, 32.65], [-9.09, 5.3, 32.61], [-11.78, 3.53, 32.46], [-14.25, 5.33, 32.56], [-11.17, 2.48, 30.73], [-13.66, 0.45, 31.01], [-16.28, 2.46, 31.01], [-8.5, 0.53, 31.09], [-11.72, 0.45, 31.04], [-14.28, 2.39, 30.99], [-6.63, 0.69, 30.98], [-9.08, 2.39, 31.08], [-6.08, 5.46, 29.34], [-8.31, 3.57, 29.89], [-10.93, 5.34, 29.65], [-13.67, 3.54, 29.58], [-6.55, 3.53, 29.67], [-9.07, 5.22, 29.67], [-11.87, 3.83, 29.33], [-14.35, 5.28, 29.55], [-0.82, 2.43, 46.84], [-3.19, 0.66, 46.27], [-5.82, 2.15, 46.37], [-18.81, 0.73, 46.34], [-1.41, 0.54, 46.52], [-4.01, 2.28, 46.46], [-17.06, 0.61, 46.72], [-19.61, 2.35, 46.46], [-16.36, 5.29, 45.23], [-18.88, 3.37, 45.09], [-0.75, 5.34, 45.12], [-3.34, 3.42, 45.09], [-16.94, 3.26, 45.09], [-19.46, 5.3, 45.09], [-1.44, 3.56, 45.22], [-3.88, 5.3, 45.05], [-0.78, 2.39, 43.6], [-3.26, 0.41, 43.46], [-5.92, 2.34, 43.5], [-18.88, 0.47, 43.47], [-1.33, 0.34, 43.5], [-3.9, 2.35, 43.5], [-16.97, 0.56, 43.57], [-19.4, 2.38, 43.48], [-16.31, 5.29, 41.96], [-18.8, 3.32, 41.96], [-0.73, 5.26, 41.96], [-3.33, 3.38, 41.96], [-16.86, 3.25, 41.96], [-19.44, 5.26, 41.96], [-1.43, 3.49, 41.96], [-3.83, 5.29, 41.96], [-0.77, 2.36, 40.39], [-3.25, 0.39, 40.39], [-5.91, 2.33, 40.39], [-18.88, 0.45, 40.39], [-1.32, 0.32, 40.39], [-3.89, 2.33, 40.39], [-16.98, 0.56, 40.39], [-19.38, 2.36, 40.39], [-16.31, 5.29, 38.82], [-18.8, 3.32, 38.82], [-0.73, 5.26, 38.82], [-3.33, 3.38, 38.82], [-16.86, 3.25, 38.82], [-19.44, 5.26, 38.82], [-1.43, 3.49, 38.82], [-3.83, 5.29, 38.82], [-0.77, 2.36, 37.26], [-3.25, 0.39, 37.26], [-5.91, 2.33, 37.26], [-18.88, 0.45, 37.25], [-1.32, 0.32, 37.26], [-3.89, 2.33, 37.25], [-16.98, 0.56, 37.26], [-19.38, 2.36, 37.26], [-16.31, 5.29, 35.69], [-18.8, 3.32, 35.69], [-0.73, 5.26, 35.69], [-3.33, 3.38, 35.69], [-16.86, 3.25, 35.69], [-19.44, 5.26, 35.69], [-1.43, 3.49, 35.69], [-3.83, 5.29, 35.69], [-0.78, 2.38, 34.07], [-3.26, 0.41, 34.16], [-5.9, 2.34, 34.14], [-18.86, 0.45, 34.11], [-1.33, 0.34, 34.14], [-3.88, 2.35, 34.13], [-16.94, 0.55, 34.05], [-19.4, 2.36, 34.13], [-16.37, 5.33, 32.39], [-18.83, 3.34, 32.59], [-0.74, 5.31, 32.57], [-3.32, 3.44, 32.63], [-16.9, 3.28, 32.6], [-19.42, 5.31, 32.53], [-1.42, 3.53, 32.48], [-3.86, 5.33, 32.62], [-0.86, 2.45, 30.77], [-3.34, 0.51, 31.08], [-5.93, 2.44, 31.03], [-18.92, 0.53, 30.93], [-1.42, 0.43, 31.07], [-3.94, 2.41, 31.05], [-17.0, 0.71, 30.75], [-19.47, 2.39, 31.01], [-16.31, 5.49, 29.14], [-18.84, 3.53, 29.67], [-0.86, 5.32, 29.59], [-3.36, 3.69, 29.8], [-16.98, 3.67, 29.71], [-19.68, 5.22, 29.55], [-1.64, 3.7, 29.33], [-4.08, 5.35, 29.68]], "largest_force_eV_per_A": 0.028}, "notes_on_the_results": {"warnings": ["In the slab of ScAl₃N₄, the elements' potentials have shifted from the bulk's by amounts that differ by 0.38 eV, and their mean places its edges.", "The joined cell has rearranged, moving an atom of Cd in CdS by 2.6 Å, and another search could end elsewhere."]}, "run_times": ["structure search with the learned potential PET-MAD and D3 (302 atoms): 791 s on 16 vCPUs (AMD EPYC).", "r²SCAN+rVV10 potentials and edges of a bulk crystal in our DFT code, 2 runs (2 to 8 atoms): 4 to 13 s each on 16 vCPUs (AMD EPYC, Intel Xeon).", "HSE06 band edges of a bulk crystal in our DFT code, 2 runs (2 to 8 atoms): 7 to 8 s each on 16 vCPUs (AMD EPYC, Intel Xeon).", "r²SCAN+rVV10 relaxation of a slab in our DFT code (302 atoms): 561 s on 60 vCPUs (AMD EPYC).", "r²SCAN+rVV10 single point of a slab in our DFT code (302 atoms): 364 s on 60 vCPUs (AMD EPYC).", "r²SCAN+rVV10 relaxation of a slab in our DFT code, 2 runs (110 to 192 atoms): 116 to 193 s each on 16 vCPUs (AMD EPYC).", "r²SCAN+rVV10 single point of a slab in our DFT code, 2 runs (110 to 192 atoms): 127 to 132 s each on 16 vCPUs (AMD EPYC)."]}